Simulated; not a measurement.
{"formula": "Mg2HfRh3", "space_group": "P-3m1", "property": "Bader charges", "method": {"name": "r²SCAN, with Bader's analysis of the density", "program": "our DFT code", "known_error": "In our tests on over 100 crystals, our DFT code's and VASP's mean charges of an element differed by 0.01 e in the median, and by about 0.3 e at most, in perchlorates, where our DFT code's match a calculation with all the electrons."}, "notes": ["Sites are numbered by element in the order of the structure's list, and are given only where an element's atoms differ by 0.05 e or more.", "A Bader charge is not an oxidation state: in a salt it's usually smaller, and in an alloy it also counts how the atoms share the space.", "Our own script averages the atoms' charges, and gives any maximum of the density on a bond between two like atoms of a non-metal or metalloid to those atoms.", "Electrons between the atoms, as in an electride, count as an atom's unless the density has a maximum there.", "The values leave out spin–orbit coupling."], "values": {"mean_charges_e": {"Mg": 1.59, "Hf": 1.64, "Rh": -1.61}, "charges_of_unlike_sites_e": {"Rh1": -1.68, "Rh2": -1.57}, "mean_basin_volumes_Å3": {"Mg": 5.2, "Hf": 12.9, "Rh": 23.2}}, "structure": {"cell": {"a": 4.449, "c": 5.415}, "sites": [["Mg", "2d", "1/3", "2/3", 0.343], ["Hf", "1a", 0, 0, 0], ["Rh", "1b", 0, 0, 0.5], ["Rh", "2d", "1/3", "2/3", 0.8356]], "relaxed_in": "r²SCAN", "starting_structure": "a guess, made by putting other elements into another crystal's structure, and relaxing or resizing it with learned potentials"}, "ground_state": {"method": "r²SCAN", "program": "our DFT code", "energy_above_hull_meV_per_atom": 0, "magnetic_order": "none"}, "run_times": {"this_property": ["Our DFT code, r²SCAN single point with Bader charges (6 atoms, 972 k-points): 17 s on 4 vCPUs (AMD EPYC)."]}}